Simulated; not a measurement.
{"material": "R-3m Bi₂Te₃(0001) on P6₃22 BaAl₂O₄(0001)", "family": "junctions of semiconductors and insulators", "design": {"substrate": "BaAl2O4", "film": "Bi2Te3", "fit": 1}, "method": "One abrupt interface between two stoichiometric slabs in vacuum, at 0 K, with the film strained to the substrate. Indices are on the axes of each space group's standard setting. Each crystal was relaxed beforehand in r²SCAN+rVV10 in VASP. The learned potential PET-MAD ranked its faces and endings, and with D3 chose the arrangement, and but for magnetic metals and some other magnets set the film's thinning and inner displacements and each slab's far face, which DFT holds as they are. r²SCAN+rVV10 in our DFT code (PAW, 480 eV, dipole correction) relaxed up to 6 Å on each side of the interface, and the same atoms of each slab alone, for up to three pairs of endings. The values are those of the pair with the highest work of separation less the cost of its two cuts, which is the potential's less what the bare slabs gain in DFT. Band edges are those of the unstrained bulk crystals in HSE06, plus any spin–orbit shift, lined up by the atoms' potentials in each slab's middle, and followed to the interface along any field there. The spin–orbit shifts of Bi₂Te₃ are HSE06's own, on that build. They're how far the whole zone's edges move, against the mean potential, when the coupling is turned on. The spin–orbit shifts of BaAl₂O₄ are from r²SCAN in VASP.", "check_against_measurements": {"summary": "The valence offsets were compared with published measurements on 103 pairs, whatever face was measured, and the conduction offsets on 40, many of them derived from measured gaps. They were 0.91 and 0.93 eV off (root mean square). Half of the valence offsets were within 0.38 eV, but 19 missed by over 1 eV, and the worst by 3.9 eV. Sorted afterwards, those with a face that is said to be made neutral by a partly filled plane, or with a warning of a field, did no better than predicting no change, and those with a gap of over 6 eV were about 1.2 eV off. The work and the dipole are unchecked. About a fifth of the library was added after this comparison: most of its magnets, ordered alloys and semimetals, every crystal of over 24 atoms, and those with Pr, Nd or a noble gas.", "properties": {"valence offset": {"bar": "missed, with a mean error in a change of 0.92 eV, against a bar of 0.35 and 1.76 for predicting no change", "least_change_taken_as_resolved": "0.95 eV"}, "conduction offset": {"bar": "missed, with a mean error in a change of 0.70 eV, against a bar of 0.35 and 1.42 for predicting no change", "least_change_taken_as_resolved": "0.95 eV"}}}, "known_limit": "Our DFT code often warns that a k-mesh, which is shifted off Γ, lacks the crystal's symmetry. For 107 bulk crystals with that warning, the HSE06 gaps were within 0.1 eV of VASP's. Its effect on the slabs is untested.", "warnings": ["Nothing tests how far the two crystals would react in time, or whether this interface could be grown. Other faces, endings or oxygen contents can give very different values."], "caution": "Some of these results are doubtful; see the notes after them.", "substrate": {"formula": "BaAl2O4", "space_group": "P6_322", "lattice_lengths_A": [5.183, 5.183, 8.867], "face": "(0001)", "cells_in_the_ending": 1, "outer_planes_before_relaxing": "Al, O₃ at 0.5 Å, Al at 1.0 Å, BaO at 2.7 Å", "on_the_relaxed_bare_face": "each element's outermost atom lies at a depth of 0.0 Å for Al, 0.2 Å for O and 2.4 Å for Ba", "hse06_gap_eV": 5.63, "r2scan_rvv10_gap_without_spin_orbit_coupling_eV": 4.43, "spin_orbit_coupling_included": true, "bare_ionisation_energy_eV": 7.17, "bare_electron_affinity_eV": 1.54}, "film": {"formula": "Bi2Te3", "space_group": "R-3m", "lattice_lengths_A": [4.393, 4.393, 31.582], "face": "(0001)", "cells_in_the_ending": 1, "outer_planes_before_relaxing": "Te, Bi at 1.7 Å", "on_the_relaxed_bare_face": "each element's outermost atom lies at a depth of 0.0 Å for Te and 1.7 Å for Bi", "note": "The lattice lengths are the unstrained crystal's, and the bare levels the strained film's.", "hse06_gap_eV": 0.08, "r2scan_rvv10_gap_without_spin_orbit_coupling_eV": 0.72, "spin_orbit_coupling_included": true, "bare_ionisation_energy_eV": 5.4, "bare_electron_affinity_eV": 5.31}, "fit": "4 cells of Bi₂Te₃(0001) on 3 of BaAl₂O₄(0001), with [11-20] along [1-100], in 69.8 Å² and 165 atoms; the film is strained by +2.2% and +2.2% in the plane and −2.7% along its normal", "values": {"valence_offset_eV": 1.46, "conduction_offset_eV": -4.1, "work_of_separation_J_per_m2": 0.35, "shortest_distance_across_A": 3.04, "interface_dipole_eV": -0.32, "alignment": "straddling (type I), with the lower conduction edge in Bi₂Te₃ and the higher valence edge in Bi₂Te₃"}, "standard_errors": {}, "definitions": {"valence_offset_eV": "The film's valence edge less the substrate's.", "conduction_offset_eV": "The film's conduction edge less the substrate's.", "work_of_separation_J_per_m2": "The energy to part the interface into two relaxed slabs, with the film still strained.", "shortest_distance_across_A": "The shortest distance between an atom of the substrate and one of the film.", "interface_dipole_eV": "How far joining raises the film's levels against the substrate's, from where a common vacuum level puts them."}, "search": ["the learned potential PET-MAD, with D3's dispersion, relaxed 32 placings of 2 pairs of endings, and has a work of separation of 0.42 J/m² for this one", "BaAl₂O₄ ends, before relaxing and in one cell of its face, in Al, O₃ at 0.5 Å, Al at 1.0 Å, BaO at 2.7 Å", "Bi₂Te₃ ends, before relaxing and in one cell of its face, in Te, Bi at 1.7 Å"], "other_endings": ["in the same DFT with BaAl₂O₄ ending in BaO, Al at 1.7 Å, O₃ at 2.2 Å, Al at 2.7 Å, which ranks 0.06 J/m² behind: valence offset +1.32 eV, conduction offset −4.23 eV, dipole +0.73 eV and work of separation 0.28 J/m², with a bare ionisation energy of 5.99 eV for BaAl₂O₄ and Te–O nearest across (its joined cell's furthest atom, of O, moved 0.37 Å)"], "bonding": "shortest distance across 3.04 Å (Te–Al, the film's atom first); contacts within 1.17 times their covalent radii and 0.7 Å of both atoms' shortest: none", "structure": {"cell_A": [[0.0, 8.978, 0.0], [-7.775, -4.489, 0.0], [0.0, 0.0, 64.0]], "symbols": "Ba O Al O O O Al Ba O Al O O O Al Ba O Al O O O Al Ba O Al O O O Al Ba O Al O O O Al Ba O Al O O O Al Ba O Al O O O Al Ba O Al O O O Al Ba O Al O O O Al Ba O Al O O O Al Ba O Al O O O Al Ba O Al O O O Al Ba O Al O O O Al Ba O Al O O O Al Ba O Al O O O Al Te Bi Te Bi Te Te Bi Te Bi Te Te Bi Te Bi Te Te Bi Te Bi Te Te Bi Te Bi Te Te Bi Te Bi Te Te Bi Te Bi Te Te Bi Te Bi Te Te Bi Te Bi Te Te Bi Te Bi Te Te Bi Te Bi Te Te Bi Te Bi Te", "substrate_atoms": 105, "positions_from_the_learned_potential_A": [[-5.19, -0.0, 6.84], [-2.58, 1.5, 6.59], [-2.59, 1.5, 8.32], [-6.87, 2.91, 8.9], [-4.27, 1.58, 8.89], [-4.42, 4.5, 8.9], [-5.18, 2.99, 9.38], [-5.18, 0.0, 11.11], [-5.18, 2.99, 11.12], [-5.18, 2.99, 12.86], [-5.95, 4.49, 13.33], [-6.09, 1.58, 13.33], [-3.5, 2.91, 13.33], [-2.59, 1.5, 13.81], [-5.18, -0.0, 15.55], [-2.59, 1.5, 15.55], [-2.59, 1.5, 17.29], [-6.86, 2.91, 17.77], [-4.27, 1.58, 17.77], [-4.41, 4.49, 17.77], [-5.18, 2.99, 18.24], [-5.18, -0.0, 19.98], [-5.18, 2.99, 19.98], [-5.18, 2.99, 21.72], [-5.95, 4.49, 22.2], [-6.09, 1.58, 22.2], [-3.5, 2.91, 22.2], [-2.6, 1.49, 22.69], [-5.19, 0.0, 24.43], [-2.71, 1.39, 24.42], [-2.65, 1.51, 26.16], [-6.9, 2.88, 26.66], [-4.28, 1.64, 26.73], [-4.48, 4.45, 26.37], [-5.22, 3.04, 26.93], [-0.0, -0.0, 6.84], [-5.18, 5.98, 6.59], [-5.18, -2.99, 8.32], [-1.69, 2.91, 8.9], [-6.86, -2.91, 8.89], [-7.01, 0.01, 8.9], [-0.0, 2.99, 9.38], [-0.0, 0.0, 11.11], [-7.77, -1.5, 11.12], [-7.78, -1.5, 12.86], [-0.77, 4.49, 13.33], [-0.91, 1.58, 13.33], [-6.09, -1.58, 13.33], [-5.18, -2.99, 13.81], [0.0, 0.0, 15.55], [-5.18, -2.99, 15.55], [-5.18, -2.99, 17.29], [-1.68, 2.91, 17.77], [-6.86, -2.91, 17.77], [-7.01, -0.0, 17.77], [-7.78, -1.5, 18.24], [0.0, 0.0, 19.98], [-7.78, -1.5, 19.98], [-7.78, -1.5, 21.72], [-0.77, 4.49, 22.2], [-0.91, 1.58, 22.2], [-6.09, -1.58, 22.2], [-5.19, -2.98, 22.69], [-0.02, 0.0, 24.54], [-5.17, -2.82, 24.42], [-5.17, -2.95, 26.16], [-1.65, 2.91, 26.38], [-6.85, -2.88, 26.62], [-7.1, 0.0, 26.79], [-0.05, 2.97, 26.94], [-2.6, 4.49, 6.84], [-7.77, 1.5, 6.59], [-0.0, 5.99, 8.32], [-4.28, -1.58, 8.9], [-1.68, 6.07, 8.89], [-1.82, 0.01, 8.9], [-2.59, -1.5, 9.38], [-2.59, 4.49, 11.11], [-2.59, 7.48, 11.12], [-2.59, 7.48, 12.86], [-3.36, -0.0, 13.33], [-3.5, 6.07, 13.33], [-0.91, 7.4, 13.33], [-0.0, 5.99, 13.81], [-2.59, 4.49, 15.55], [-0.0, 5.99, 15.55], [-0.0, 5.99, 17.29], [-4.27, -1.58, 17.77], [-1.68, 6.07, 17.77], [-1.82, -0.0, 17.77], [-2.59, 7.48, 18.24], [-2.59, 4.49, 19.98], [-2.59, 7.48, 19.98], [-2.59, 7.48, 21.72], [-3.36, -0.0, 22.2], [-3.5, 6.07, 22.2], [-0.91, 7.4, 22.2], [-7.76, 1.49, 22.69], [-2.61, 4.49, 24.41], [-7.62, 1.42, 24.42], [-0.0, 5.96, 26.16], [-4.25, -1.63, 26.8], [-1.72, 6.15, 26.33], [-1.88, 0.04, 26.68], [-2.57, 7.48, 26.95], [-6.48, 2.23, 57.41], [-3.88, 2.23, 55.75], [-5.18, 4.48, 53.73], [-6.48, 2.23, 51.74], [-3.89, 2.23, 50.07], [-5.19, 4.47, 47.14], [-2.6, 4.47, 45.47], [-3.89, 2.23, 43.48], [-5.18, 4.48, 41.49], [-2.59, 4.48, 39.83], [-3.89, 2.23, 36.9], [-5.19, 4.47, 35.23], [-6.43, 2.24, 33.24], [-3.96, 2.2, 31.23], [-5.23, 4.39, 29.61], [-6.48, -2.26, 57.41], [-3.88, 6.72, 55.75], [-5.18, -0.01, 53.73], [-6.48, -2.26, 51.74], [-3.89, 6.72, 50.07], [-5.19, -0.02, 47.14], [-2.6, -0.01, 45.47], [-3.89, 6.72, 43.48], [-5.18, -0.01, 41.49], [-2.59, -0.01, 39.83], [-3.89, 6.72, 36.9], [-5.19, -0.01, 35.23], [-6.52, -2.21, 33.23], [-3.88, -2.18, 31.22], [-5.19, -0.01, 29.53], [-2.59, 4.48, 57.41], [-7.77, -0.01, 55.75], [-1.29, 6.72, 53.73], [-2.59, 4.48, 51.74], [-7.77, -0.01, 50.07], [-1.3, 6.72, 47.14], [-6.48, 2.23, 45.47], [-0.0, 4.47, 43.48], [-1.3, 6.72, 41.49], [-6.48, 2.23, 39.83], [-0.0, 4.47, 36.9], [-1.3, 6.72, 35.23], [-2.59, 4.48, 33.25], [-7.72, -0.06, 31.22], [-1.35, 6.8, 29.6], [-2.59, -0.01, 57.41], [-7.77, 4.48, 55.75], [-1.29, 2.23, 53.73], [-2.59, -0.01, 51.74], [-7.77, 4.48, 50.07], [-1.3, 2.23, 47.14], [-6.48, -2.26, 45.47], [-0.0, 8.96, 43.48], [-1.3, 2.23, 41.49], [-6.48, -2.26, 39.83], [-0.0, 8.96, 36.9], [-1.3, 2.23, 35.23], [-2.62, -0.06, 33.23], [-0.0, 8.96, 31.23], [-1.2, 2.24, 29.6]], "relaxed_positions_A": [[-5.19, -0.0, 6.84], [-2.58, 1.5, 6.59], [-2.59, 1.5, 8.32], [-6.87, 2.91, 8.9], [-4.27, 1.58, 8.89], [-4.42, 4.5, 8.9], [-5.18, 2.99, 9.38], [-5.18, 0.0, 11.11], [-5.18, 2.99, 11.12], [-5.18, 2.99, 12.86], [-5.95, 4.49, 13.33], [-6.09, 1.58, 13.33], [-3.5, 2.91, 13.33], [-2.59, 1.5, 13.81], [-5.18, 0.0, 15.55], [-2.59, 1.5, 15.55], [-2.59, 1.5, 17.29], [-6.86, 2.91, 17.77], [-4.27, 1.58, 17.77], [-4.41, 4.49, 17.77], [-5.18, 2.99, 18.24], [-5.18, 0.0, 19.98], [-5.18, 2.99, 19.98], [-5.18, 2.99, 21.72], [-5.95, 4.49, 22.2], [-6.09, 1.58, 22.2], [-3.5, 2.91, 22.2], [-2.6, 1.49, 22.68], [-5.19, 0.0, 24.38], [-2.71, 1.4, 24.42], [-2.64, 1.5, 26.16], [-6.89, 2.88, 26.66], [-4.28, 1.63, 26.74], [-4.47, 4.45, 26.38], [-5.22, 3.03, 26.89], [-0.0, -0.0, 6.84], [-5.18, 5.98, 6.59], [-5.18, -2.99, 8.32], [-1.69, 2.91, 8.9], [-6.86, -2.91, 8.89], [-7.01, 0.01, 8.9], [-0.0, 2.99, 9.38], [-0.0, 0.0, 11.11], [-7.77, -1.5, 11.12], [-7.78, -1.5, 12.86], [-0.77, 4.49, 13.33], [-0.91, 1.58, 13.33], [-6.09, -1.58, 13.33], [-5.18, -2.99, 13.81], [0.0, 0.0, 15.55], [-5.18, -2.99, 15.55], [-5.18, -2.99, 17.29], [-1.68, 2.91, 17.77], [-6.86, -2.91, 17.77], [-7.01, 0.0, 17.77], [-7.78, -1.5, 18.24], [0.0, 0.0, 19.98], [-7.78, -1.5, 19.98], [-7.78, -1.5, 21.72], [-0.77, 4.49, 22.2], [-0.91, 1.58, 22.2], [-6.09, -1.58, 22.2], [-5.19, -2.98, 22.68], [-0.02, 0.0, 24.48], [-5.18, -2.83, 24.42], [-5.18, -2.95, 26.16], [-1.66, 2.91, 26.4], [-6.85, -2.89, 26.63], [-7.09, 0.01, 26.79], [-0.04, 2.97, 26.9], [-2.6, 4.49, 6.84], [-7.77, 1.5, 6.59], [0.0, 5.99, 8.32], [-4.28, -1.58, 8.9], [-1.68, 6.07, 8.89], [-1.82, 0.01, 8.9], [-2.59, -1.5, 9.38], [-2.59, 4.49, 11.11], [-2.59, 7.48, 11.12], [-2.59, 7.48, 12.86], [-3.36, 0.0, 13.33], [-3.5, 6.07, 13.33], [-0.91, 7.4, 13.33], [0.0, 5.99, 13.81], [-2.59, 4.49, 15.55], [0.0, 5.99, 15.55], [0.0, 5.99, 17.29], [-4.27, -1.58, 17.77], [-1.68, 6.07, 17.77], [-1.82, 0.0, 17.77], [-2.59, 7.48, 18.24], [-2.59, 4.49, 19.98], [-2.59, 7.48, 19.98], [-2.59, 7.48, 21.72], [-3.36, 0.0, 22.2], [-3.5, 6.07, 22.2], [-0.91, 7.4, 22.2], [-7.77, 1.49, 22.68], [-2.6, 4.49, 24.37], [-7.63, 1.43, 24.42], [0.0, 5.96, 26.16], [-4.26, -1.63, 26.8], [-1.71, 6.14, 26.36], [-1.87, 0.03, 26.68], [-2.57, 7.49, 26.9], [-6.47, 2.24, 57.44], [-3.88, 2.24, 55.78], [-5.17, 4.49, 53.75], [-6.47, 2.24, 51.76], [-3.88, 2.24, 50.09], [-5.18, 4.48, 47.17], [-2.59, 4.49, 45.5], [-3.88, 2.24, 43.51], [-5.18, 4.49, 41.52], [-2.58, 4.49, 39.85], [-3.88, 2.24, 36.93], [-5.18, 4.49, 35.26], [-6.44, 2.24, 33.25], [-3.98, 2.2, 31.26], [-5.21, 4.41, 29.6], [-6.47, -2.25, 57.44], [-3.88, 6.73, 55.78], [-5.17, -0.0, 53.75], [-6.47, -2.25, 51.76], [-3.88, 6.73, 50.09], [-5.18, -0.01, 47.17], [-2.59, -0.0, 45.5], [-3.88, 6.73, 43.51], [-5.18, -0.0, 41.52], [-2.58, -0.0, 39.85], [-3.88, 6.73, 36.93], [-5.18, -0.0, 35.26], [-6.51, -2.22, 33.25], [-3.87, -2.16, 31.26], [-5.19, -0.01, 29.5], [-2.58, 4.49, 57.44], [-7.76, -0.0, 55.78], [-1.28, 6.73, 53.75], [-2.58, 4.49, 51.76], [-7.77, -0.0, 50.09], [-1.29, 6.73, 47.17], [-6.48, 2.24, 45.5], [0.01, 4.48, 43.51], [-1.29, 6.73, 41.52], [-6.47, 2.24, 39.85], [0.0, 4.48, 36.93], [-1.29, 6.73, 35.26], [-2.59, 4.48, 33.27], [-7.71, -0.08, 31.25], [-1.34, 6.77, 29.6], [-2.58, -0.0, 57.44], [-7.76, 4.49, 55.78], [-1.28, 2.24, 53.75], [-2.58, -0.0, 51.76], [-7.77, 4.49, 50.09], [-1.29, 2.24, 47.17], [-6.48, -2.25, 45.5], [0.01, 8.97, 43.51], [-1.29, 2.24, 41.52], [-6.47, -2.25, 39.85], [0.0, 8.97, 36.93], [-1.29, 2.24, 35.26], [-2.61, -0.06, 33.25], [-0.0, 8.96, 31.22], [-1.23, 2.24, 29.6]], "largest_force_eV_per_A": 0.037}, "notes_on_the_results": {"warnings": ["Spin–orbit coupling may close or invert Bi₂Te₃'s gap, so its edges may be out by a few tenths of an eV.", "The comparison with measurements had no search of the whole zone, and took every spin–orbit shift from r²SCAN, so it doesn't test how the edges of Bi₂Te₃ are found here."]}, "run_times": ["structure search with the learned potential PET-MAD and D3 (165 atoms): 266 s on 16 vCPUs (AMD EPYC).", "r²SCAN+rVV10 potentials and edges of a bulk crystal in our DFT code, 2 runs (5 to 14 atoms): 6 to 7 s each on 16 vCPUs (AMD EPYC).", "HSE06 band edges of a bulk crystal in our DFT code, 2 runs (5 to 14 atoms): 10 to 11 s each on 16 vCPUs (AMD EPYC).", "r²SCAN+rVV10 relaxation of a slab in our DFT code, 5 runs (60 to 165 atoms): 50 to 862 s each on 16 vCPUs (AMD EPYC, Intel Xeon).", "r²SCAN+rVV10 single point of a slab in our DFT code, 5 runs (60 to 165 atoms): 99 to 599 s each on 16 vCPUs (AMD EPYC).", "HSE06 band edges of BaAl₂O₄, at listed points and over the zone, in our DFT code (14 atoms): 23 s on 16 vCPUs (AMD EPYC).", "HSE06 band edges of Bi₂Te₃, at listed points and over the zone, in our DFT code (5 atoms): 14 s on 16 vCPUs (AMD EPYC).", "HSE06 band edges of Bi₂Te₃ over the zone, without and with spin–orbit coupling, each started from r²SCAN, in our DFT code (5 atoms): 174 s on 16 vCPUs (Intel Xeon)."]}